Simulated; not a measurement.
{"formula": "BaPd6O12", "space_group": "C2/m", "property": "magnetic ground state among collinear orders", "method": {"name": "r²SCAN", "program": "dft", "known_error": "On oxides and halides that come out as metals without a U in our tests, it told rightly whether a magnet has a net moment or is an antiferromagnet in 25 of 44, and gave moments to 32 of 38 that have no magnetic order. Its competing phases and elements may have used any of our builds. Put on one zero, their energies agreed within 0.13 meV per atom in nine of ten, but about one magnetic run in fifty ended in another state."}, "notes": ["The moments are spins alone, and a site's is that within a sphere whose radius is about 0.4 of its atom's shortest bond.", "A label such as Pd1 counts that element's sites, in the structure's order.", "The polarisation is averaged over about 0.1 eV.", "Without a U, r²SCAN can turn an insulating oxide or halide with moments into a metal.", "r²SCAN can give a metal moments that are too large, or that the real one lacks, and can choose the wrong order."], "caution": "Some of these results are doubtful; see the notes after them.", "values": {"magnetic_order": "ferromagnetic", "kind_of_order_is_decided_in_this_method": false, "net_moment_μB_per_formula_unit": 2.0, "magnetisation_T": 0.099, "site_moments_μB": {"Pd1": 0.16, "Pd2": 0.25, "Pd3": 0.2, "Pd4": 0.22, "O2": 0.11, "O3": 0.08, "O7": 0.09, "O8": 0.09}, "spin_polarisation_at_fermi_level_percent": 91, "list_of_orders": [{"order": "parallel spins", "energy_meV_per_magnetic_atom": 0}, {"order": "spins opposed in none of the Pd2–Pd3 pairs at 3.05 Å, all of the Pd4–Pd4 pairs at 3.07 Å and none of the Pd2–Pd4 pairs at 3.53 Å (0.2 μB on only 5/6 of the Pd)", "energy_meV_per_magnetic_atom": 2.8}, {"order": "spins opposed in all of the Pd2–Pd3 pairs at 3.05 Å, none of the Pd4–Pd4 pairs at 3.07 Å, none of the Pd2–Pd4 pairs at 3.53 Å and none of the Pd1–Pd3 pairs at 3.54 Å (0.2 μB on only 5/6 of the Pd)", "energy_meV_per_magnetic_atom": 3.4}]}, "structure": {"cell": {"a": 13.909, "b": 9.345, "c": 9.644, "beta": 131.49}, "sites": [["Ba", "4g", 0, 0.2165, 0], ["Pd", "4i", 0.1622, 0, 0.8166], ["Pd", "4i", 0.3588, 0, 0.5336], ["Pd", "8j", 0.1432, 0.1659, 0.4695], ["Pd", "8j", 0.1626, 0.3341, 0.8177], ["O", "4i", 0.1258, 0, 0.5806], ["O", "4i", 0.1616, 0, 0.345], ["O", "4i", 0.205, 0, 0.0651], ["O", "4i", 0.4534, 0, 0.2536], ["O", "8j", 0.0449, 0.1669, 0.745], ["O", "8j", 0.1314, 0.3334, 0.5855], ["O", "8j", 0.1614, 0.3308, 0.3476], ["O", "8j", 0.2109, 0.3328, 0.0727]], "relaxed_in": "r²SCAN", "starting_structure": "a guess, made by putting other elements into another crystal's structure, and relaxing or resizing it with learned potentials"}, "ground_state": {"method": "r²SCAN", "program": "dft", "energy_above_hull_meV_per_atom": 3}, "notes_on_the_results": {"notes": ["By their coarse meshes of k-points, the list's energies can be several meV off.", "The magnetic order is undecided, since the lowest states are too close to rank with confidence. One of them has opposed spins and no net moment, and the values are for another.", "This is the lowest state found from 41 collinear starts. The list's distances and energies, per Pd, are from rougher runs with fewer k-points, on the structure relaxed from parallel spins. With the two compared states relaxed and with the full k-points, the best other state lies 2.3 meV per Pd higher. The list leaves out further states, from +5.7 up.", "The ground state's Fermi level lies about 0.4 eV above a gap of about 0.4 eV, with 4 electrons between them for every 38 atoms. The minority spin has a gap of 0.86 eV, with the Fermi level within 0.05 eV of its upper edge."]}}